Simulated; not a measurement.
{"step": "HN(CH3)2* → N(CH3)2* + H*", "face": "Ru(0001)", "method": "r²SCAN+rVV10 single points in two plane-wave PAW programs, our DFT code and VASP 6.6.1 (at 600 eV, mostly on its GW or hard potentials, with real-space projectors and from a rough start in RPBE), on a saddle and the minima on its two sides, as rev-vdW-DF2 made them from a learned potential's path. They share the slab of 64 atoms, the k-mesh and the smearing. Both values are without spin, so that they can be compared. rev-vdW-DF2 found no moment at the saddle, though r²SCAN may have a lower, magnetic state. The minima needn't be the lowest states of the reactants and products, and a star marks what is adsorbed. This tests the programs, and says nothing of the functional's own error.", "bonded": {"before": "N to 1 Ru", "top": "N to 1 Ru; H to 2 Ru", "after": "N to 1 Ru; H to 3 Ru"}, "top_above_the_minimum_before_it_eV": {"our DFT code": 1.192, "VASP": 1.186, "difference": "0.006 eV, 0.5% of their mean size"}, "top_above_the_minimum_after_it_eV": {"our DFT code": 0.888, "VASP": 0.888, "difference": "0.000 eV, 0.0% of their mean size"}, "run_times": ["r²SCAN+rVV10 single point on a slab in our DFT code, with a search for lower electronic states, 3 runs (74 atoms): 146 to 199 s each on 16 vCPUs (AMD EPYC)."]}